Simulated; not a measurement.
{"material": "amorphous Si₁₁Sb₉S₈₀", "family": "chalcogenide glasses", "design": {"Ge": 0, "As": 0, "Sb": 9, "Si": 11, "Ga": 0, "chalcogens": {"S": 100}}, "nominal_atomic_percent": {"Si": 11, "Sb": 9, "S": 80.0}, "method": "One small cell of this glass. Two learned potentials were used, both NEPs fitted to r²SCAN-D3. The second is the first, fitted further with 1,739 structures of Sb with S, Se or Te. The second quenched this cell from the melt, at the density of its own larger glasses. The first's quench, which is also among the runs, only gave the glass's own record its density. r²SCAN-D3 in the DFT code relaxed the atoms without spin, with the volume held, and HSE06 was run on the result. A gap lies between a cell's highest filled and lowest empty levels at Γ. The gap without tail states leaves about four orbitals per hundred atoms out of each band. The formation energy is from the elements' crystals, with no correction. The quench is many orders of magnitude faster than any real melt's, and the glass has no hydrogen or pores, so a deposited film may be denser or lighter. This composition may crystallise or unmix when it is really melted. The potentials' structures are approximate, which can leave the gaps a little too narrow, and the second's haven't been compared with measurements. No glass with Sb and without Ge was compared with measurements.", "check_against_measurements": "None of these values has been checked against measurements.", "atoms_in_the_cell": {"S": 66, "Sb": 8, "Si": 9}, "shows_crystalline_order": false, "formation_energy_ev_per_atom": -0.236, "r2scan_gap_ev": null, "r2scan_gap_without_tail_states_ev": 2.487, "hse06_gap_ev": null, "hse06_gap_without_tail_states_ev": 3.205, "relaxation": {"converged": true, "largest_force_left_ev_per_angstrom": 0.033}, "structure_from_the_learned_potential": {"cubic_cell_side_angstrom": 13.314, "positions_angstrom": {"S": [[12.094, 8.575, 0.337], [6.005, 0.646, 2.57], [4.355, 4.53, 2.309], [3.589, 6.163, 12.297], [10.791, 2.506, 0.113], [2.468, 3.872, 5.475], [12.787, 10.344, 6.841], [10.077, 6.271, 4.353], [0.508, 1.386, 7.536], [12.206, 3.881, 5.811], [7.915, 9.815, 1.982], [0.599, 2.972, 2.838], [6.549, 0.452, 6.21], [11.159, 4.091, 1.346], [1.398, 12.683, 0.069], [2.287, 12.069, 8.791], [0.494, 2.342, 10.992], [2.954, 8.755, 9.874], [7.73, 2.737, 11.337], [0.341, 6.438, 11.714], [5.67, 8.982, 11.941], [10.253, 12.28, 0.549], [5.69, 5.405, 5.586], [10.995, 1.511, 9.729], [8.674, 7.199, 11.149], [11.507, 8.844, 10.176], [5.074, 10.855, 7.466], [5.33, 11.148, 4.274], [2.791, 0.564, 12.542], [10.292, 6.164, 8.257], [8.383, 3.445, 9.547], [9.744, 11.605, 6.643], [13.192, 10.316, 3.493], [4.951, 8.015, 2.313], [13.03, 12.311, 2.926], [10.639, 12.833, 10.592], [13.183, 4.26, 1.4], [4.697, 12.409, 2.776], [11.515, 12.901, 12.405], [5.572, 5.748, 12.74], [5.224, 10.93, 12.649], [11.695, 12.116, 6.776], [4.304, 11.851, 9.102], [3.11, 0.053, 5.716], [11.876, 7.094, 7.234], [3.098, 7.784, 6.588], [7.084, 12.865, 10.694], [7.328, 8.496, 4.933], [6.221, 1.379, 10.921], [1.98, 2.448, 12.386], [7.586, 6.192, 2.171], [4.244, 5.496, 8.9], [8.398, 9.049, 8.33], [9.862, 9.486, 2.604], [9.36, 1.854, 8.635], [2.358, 9.279, 13.156], [0.278, 6.342, 4.218], [7.983, 3.18, 4.157], [3.524, 2.08, 8.715], [10.212, 6.131, 12.053], [0.834, 10.329, 5.298], [7.023, 11.859, 12.518], [10.505, 1.046, 3.539], [9.317, 1.872, 4.981], [9.112, 10.958, 8.53], [1.475, 12.955, 2.177]], "Sb": [[2.174, 6.79, 8.659], [0.93, 7.422, 0.596], [1.374, 3.243, 8.835], [9.807, 8.632, 4.941], [9.218, 1.086, 1.411], [3.599, 5.81, 4.393], [5.363, 7.063, 7.385], [5.728, 2.121, 4.587]], "Si": [[11.867, 5.956, 5.42], [11.836, 7.527, 11.828], [9.772, 7.861, 9.469], [2.449, 0.561, 7.685], [5.544, 6.092, 1.539], [3.659, 8.27, 11.808], [4.983, 12.362, 5.994], [7.012, 8.117, 2.897], [0.604, 4.248, 4.575]]}}, "structure_relaxed_by_dft": {"cubic_cell_side_angstrom": 13.314, "positions_angstrom": {"S": [[12.004, 9.746, 13.274], [6.612, 0.453, 2.468], [4.441, 4.105, 2.494], [3.205, 6.489, 12.833], [10.557, 3.574, 13.004], [2.356, 3.201, 5.278], [0.211, 9.226, 6.423], [9.937, 5.63, 4.773], [0.657, 0.845, 7.855], [12.187, 3.246, 5.737], [8.146, 9.273, 1.893], [0.585, 3.351, 2.488], [6.644, 13.014, 6.052], [11.052, 4.822, 1.254], [0.33, 0.063, 0.482], [2.77, 11.661, 9.024], [0.944, 3.15, 10.958], [3.74, 8.485, 9.992], [7.264, 2.943, 12.058], [13.22, 6.867, 12.042], [5.646, 9.044, 12.652], [10.056, 13.29, 12.545], [5.613, 4.69, 5.948], [10.275, 2.996, 9.047], [8.496, 8.172, 10.88], [11.639, 9.181, 9.871], [4.922, 10.218, 6.934], [4.862, 11.139, 3.63], [1.882, 0.309, 12.512], [9.904, 6.398, 8.377], [7.408, 4.103, 10.344], [11.224, 11.657, 6.495], [0.137, 10.13, 3.294], [4.918, 7.639, 2.567], [13.068, 12.183, 3.408], [10.809, 1.042, 9.447], [13.086, 4.875, 1.357], [4.721, 12.966, 2.635], [11.516, 0.769, 11.343], [5.13, 5.702, 12.852], [5.404, 10.929, 0.222], [13.057, 11.044, 7.263], [4.78, 11.397, 8.64], [3.052, 13.011, 5.766], [11.875, 6.293, 7.695], [3.094, 7.074, 7.005], [6.124, 13.263, 11.153], [7.324, 8.039, 4.947], [5.585, 1.753, 11.973], [2.263, 2.334, 12.281], [7.564, 5.791, 2.053], [3.992, 4.931, 9.527], [8.8, 9.713, 7.836], [9.901, 8.341, 2.467], [8.223, 3.015, 8.821], [2.185, 9.845, 12.821], [0.205, 6.063, 4.774], [8.647, 2.362, 4.97], [3.793, 1.709, 8.633], [9.85, 7.064, 12.015], [1.432, 9.647, 4.813], [6.865, 12.066, 12.685], [10.937, 1.547, 2.726], [9.721, 0.771, 4.178], [9.828, 11.52, 7.973], [1.17, 13.231, 2.446]], "Sb": [[2.25, 6.653, 9.297], [0.582, 8.333, 0.636], [1.73, 3.002, 8.549], [9.759, 8.094, 4.962], [9.347, 1.755, 0.839], [3.645, 5.217, 4.585], [5.266, 6.242, 7.822], [6.3, 1.662, 4.599]], "Si": [[11.752, 5.34, 5.764], [11.639, 8.25, 11.809], [9.797, 8.383, 9.213], [2.626, 0.119, 7.825], [5.462, 5.756, 1.673], [3.647, 8.502, 12.106], [4.881, 11.921, 5.641], [7.049, 7.711, 2.855], [0.509, 3.949, 4.549]]}}, "notes_on_the_results": {"why_null": "Values of r2scan_gap_ev and hse06_gap_ev that aren't known to be sound are left out."}, "run_times": ["the first learned potential's quench at 0.5 K/ps in LAMMPS, 4 melts to a run, 4 runs (400 atoms): 7,112 to 7,211 s each on 4 vCPUs (AMD EPYC).", "the second learned potential's quench at 0.5 K/ps in LAMMPS, 16 melts to a run: 6,176 s on 16 vCPUs (AMD EPYC).", "the second learned potential's quench of small cells in LAMMPS, 6 cells to a run: 150 s on 8 vCPUs (AMD EPYC).", "r²SCAN-D3 relaxation of the atoms in the DFT code, 6 cells to a run: 359 s on 16 vCPUs (Intel Xeon).", "HSE06 single point, 6 cells to a run: 82 s on 16 vCPUs (AMD EPYC).", "r²SCAN-D3 single point, 6 cells to a run: 29 s on 16 vCPUs (AMD EPYC)."]}